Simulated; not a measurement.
{"material": "I4/mmm TiAl₃(112) on Cmcm InPO₄(011)", "family": "metals on semiconductors and insulators", "design": {"substrate": "InPO4", "film": "TiAl3", "fit": 1}, "method": "One abrupt interface between two stoichiometric slabs in vacuum, at 0 K, with the film strained to the substrate. Indices are on the axes of each space group's standard setting. Each crystal was relaxed beforehand in r²SCAN+rVV10 in VASP. The learned potential PET-MAD ranked its faces and endings, and with D3 chose the arrangement, and but for magnetic metals and some other magnets set the film's thinning and inner displacements and each slab's far face, which DFT holds as they are. r²SCAN+rVV10 in our DFT code (PAW, 480 eV, dipole correction) relaxed up to 6 Å on each side of the interface, and the same atoms of each slab alone, for up to three pairs of endings. The values are those of the pair with the highest work of separation less the cost of its two cuts, which is the potential's less what the bare slabs gain in DFT. Band edges are those of the unstrained bulk crystals in HSE06, plus any spin–orbit shift from r²SCAN in VASP, lined up by the atoms' potentials in each slab's middle, and followed to the interface along any field there.", "check_against_measurements": {"summary": "The barriers were compared with published measurements on 249 pairs, whatever face was measured and with a pair's two barriers related by its measured gap, and were 0.45 eV off for electrons and 0.53 for holes (root mean square), with the largest misses on wide gaps. Their differences between two substrates under one metal beat predicting none, though for electrons only narrowly without the gaps of over 5 eV, but those between two metals on one substrate didn't: they were 0.44 eV off against 0.38, though 70% of those measured at 0.2 eV or more had the right sign. The works were compared with those of 62 pairs, mostly from liquid drops on ceramics or glass and then raised by 28% (the median by which the solid metals' calculated surface energies exceed their liquids' measured surface tensions), and were 0.76 J/m² too high on average, most of all on nitrides, SiC and diamond, and their differences were worse than predicting none (1.04 against 0.54 J/m²). The dipole is unchecked. Where two metals' barriers were calculated to differ by 0.65 eV or more, the measured difference was typically a third of that, so a ranking of metals is the calculation's, and may not hold in real contacts. The 25 electron barriers that were calculated at 0.6 eV or less, with 1.5 eV or more for holes, were 0.5 eV too low on average. About a fifth of the library was added after this comparison: most of its magnets, ordered alloys and semimetals, every crystal of over 24 atoms, and those with Pr, Nd or a noble gas. Eleven electron barriers with those metals, seven of them Cr's, were then 0.77 eV off, or 0.43 without Cr on BN, which was 2.2 eV too low. Three more were stopped unfinished.", "properties": {"electron barrier": {"bar": "missed, with an error in a change of substrate of 0.63 eV, against a bar of 0.40 and 1.31 for predicting no change", "least_change_taken_as_resolved": "0.65 eV"}, "hole barrier": {"bar": "missed, with an error in a change of substrate of 0.80 eV, against a bar of 0.40 and 1.71 for predicting no change", "least_change_taken_as_resolved": "0.8 eV"}}, "failed": {"a barrier's change between two metals on one substrate": "an error of 0.44 eV, against a bar of 0.40 and 0.38 for predicting no change", "work of separation": "an error in a change of 1.04 J/m², against a bar of 0.45 and 0.54 for predicting no change"}}, "known_limit": "Against measurements of liquid metals on crystals with a gap, this method's works of separation did worse than predicting no change. They are those of ideal, clean faces, and can be many times the measured ones, above all on diamond, SiC and nitrides.", "warnings": ["Nothing tests how far the two crystals would react in time, or whether this interface could be grown. Other faces, endings or oxygen contents can give very different values."], "caution": "Some of these results are doubtful; see the notes after them.", "substrate": {"formula": "InPO4", "space_group": "Cmcm", "lattice_lengths_A": [5.329, 7.944, 6.783], "face": "(011)", "cells_in_the_ending": 1, "outer_planes_before_relaxing": "O₄, P at 0.6 Å, In₂ at 1.1 Å, P at 1.7 Å", "on_the_relaxed_bare_face": "each element's outermost atom lies at a depth of 0.0 Å for O, 0.7 Å for P and 1.2 Å for In", "hse06_gap_eV": 4.53, "r2scan_rvv10_gap_without_spin_orbit_coupling_eV": 3.34, "spin_orbit_coupling_included": true, "bare_ionisation_energy_eV": 9.28, "bare_electron_affinity_eV": 4.75}, "film": {"formula": "TiAl3", "space_group": "I4/mmm", "lattice_lengths_A": [3.816, 3.816, 8.548], "face": "(112)", "cells_in_the_ending": 1, "outer_planes_before_relaxing": "TiAl₃, TiAl₃ at 2.3 Å", "on_the_relaxed_bare_face": "each element's outermost atom lies at a depth of 0.0 Å for Al and 0.2 Å for Ti", "note": "The lattice lengths are the unstrained crystal's, and the bare levels the strained film's.", "bare_work_function_eV": 4.17}, "fit": "2 cells of TiAl₃(112) on 1 of InPO₄(011), with [1-10] along [100], in 55.7 Å² and 132 atoms; the film is strained by +3.3% and −1.2% in the plane and −0.3% along its normal", "values": {"electron_barrier_eV": 1.36, "hole_barrier_eV": 3.17, "work_of_separation_J_per_m2": 2.06, "shortest_distance_across_A": 1.84, "interface_dipole_eV": -1.94}, "standard_errors": {}, "definitions": {"electron_barrier_eV": "The substrate's conduction edge less the Fermi level.", "hole_barrier_eV": "The Fermi level less the substrate's valence edge.", "work_of_separation_J_per_m2": "The energy to part the interface into two relaxed slabs, with the film still strained.", "shortest_distance_across_A": "The shortest distance between an atom of the substrate and one of the film.", "interface_dipole_eV": "How far joining raises the film's levels against the substrate's, from where a common vacuum level puts them."}, "search": ["the learned potential PET-MAD, with D3's dispersion, relaxed 32 placings, and has a work of separation of 2.06 J/m² for this one", "InPO₄ ends, before relaxing and in one cell of its face, in O₄, P at 0.6 Å, In₂ at 1.1 Å, P at 1.7 Å", "TiAl₃ ends, before relaxing and in one cell of its face, in TiAl₃, TiAl₃ at 2.3 Å"], "other_endings": [], "bonding": "shortest distance across 1.84 Å (Al–O, the film's atom first); contacts within 1.17 times their covalent radii and 0.7 Å of both atoms' shortest: Al–O 3.6 per nm² at 1.84–1.85 Å, Ti–O 3.6 per nm² at 1.89–2.03 Å, Al–In 3.6 per nm² at 2.82–2.89 Å", "structure": {"cell_A": [[5.329, 0.0, 0.0], [0.0, 10.446, 0.0], [0.0, 0.0, 44.8]], "symbols": "O O O O P In In P O O O O O O O O P In In P O O O O O O O O P In In P O O O O O O O O P In In P O O O O O O O O P In In P O O O O O O O O P In In P O O O O O O O O P In In P O O O O Ti Al Al Al Ti Al Al Al Ti Al Al Al Ti Al Al Al Ti Al Al Al Ti Al Al Al Ti Al Al Al Ti Al Al Al Ti Al Al Al Ti Al Al Al Ti Al Al Al Ti Al Al Al", "substrate_atoms": 84, "positions_from_the_learned_potential_A": [[1.26, 1.24, 7.04], [4.07, 1.23, 7.03], [0.01, 9.51, 7.1], [5.33, 4.18, 6.88], [0.0, 0.57, 7.59], [2.67, 2.31, 8.1], [0.0, 7.88, 8.26], [0.0, 4.44, 8.32], [5.33, 0.65, 9.12], [5.32, 5.96, 8.75], [4.04, 3.84, 9.05], [1.3, 3.84, 9.05], [3.93, 8.65, 9.66], [1.4, 8.66, 9.66], [2.66, 6.53, 9.71], [2.66, 1.14, 9.82], [2.67, 7.94, 10.24], [0.0, 9.95, 10.8], [2.67, 4.65, 10.62], [2.66, 1.43, 11.3], [2.66, 8.18, 11.73], [2.66, 2.89, 11.7], [1.4, 0.75, 11.92], [3.93, 0.75, 11.92], [1.28, 5.57, 12.16], [4.05, 5.57, 12.16], [5.33, 3.45, 12.31], [0.0, 8.59, 12.38], [0.0, 4.89, 12.78], [2.66, 6.86, 13.32], [0.0, 1.64, 13.32], [0.0, 8.83, 13.87], [0.0, 5.13, 14.27], [0.0, 10.27, 14.34], [4.06, 8.14, 14.46], [1.27, 8.14, 14.46], [3.94, 2.56, 14.76], [1.39, 2.56, 14.76], [2.66, 0.43, 14.88], [2.66, 5.57, 14.96], [2.66, 1.87, 15.36], [0.0, 3.84, 15.9], [2.66, 9.06, 15.9], [2.66, 5.81, 16.45], [2.66, 2.11, 16.85], [2.66, 7.25, 16.92], [1.39, 5.12, 17.04], [3.94, 5.12, 17.04], [1.27, 9.98, 17.34], [4.06, 9.98, 17.34], [0.0, 7.86, 17.46], [0.0, 2.55, 17.54], [0.0, 9.29, 17.93], [2.66, 0.82, 18.48], [0.0, 6.04, 18.48], [0.0, 2.79, 19.03], [0.01, 9.56, 19.42], [5.32, 4.22, 19.52], [4.06, 2.08, 19.63], [1.26, 2.07, 19.64], [3.9, 6.93, 20.02], [1.35, 6.91, 20.05], [2.65, 4.79, 20.05], [2.7, 9.99, 20.12], [2.63, 6.21, 20.61], [5.23, 8.31, 21.05], [2.67, 2.97, 21.02], [2.52, 10.14, 21.61], [2.67, 6.3, 22.13], [2.74, 1.14, 22.16], [1.21, 9.57, 22.11], [3.72, 9.38, 22.32], [1.29, 3.78, 22.48], [4.07, 3.74, 22.49], [0.09, 1.71, 23.2], [0.01, 7.01, 22.68], [0.03, 3.21, 23.15], [2.7, 5.03, 23.81], [4.05, 0.3, 23.98], [0.01, 7.32, 24.12], [0.02, 3.85, 24.57], [0.06, 8.79, 24.58], [4.06, 6.68, 24.78], [1.24, 6.63, 24.8], [2.6, 1.1, 37.81], [5.27, 1.36, 37.92], [1.31, 3.78, 37.88], [3.9, 3.79, 37.88], [5.27, 10.13, 35.67], [2.6, 10.09, 35.58], [3.93, 2.28, 35.62], [1.28, 2.28, 35.61], [2.6, 3.4, 33.35], [5.26, 3.4, 33.35], [1.27, 0.79, 33.35], [3.94, 0.79, 33.35], [5.27, 1.91, 31.07], [2.6, 1.91, 31.07], [3.93, 9.75, 31.08], [1.28, 9.75, 31.08], [2.62, 0.43, 28.82], [5.28, 0.44, 28.85], [1.27, 3.03, 28.79], [3.94, 3.04, 28.81], [5.26, 4.09, 26.44], [2.6, 3.92, 26.4], [3.94, 1.5, 26.56], [1.26, 1.47, 26.62], [2.6, 6.32, 37.81], [5.27, 6.58, 37.92], [1.31, 9.01, 37.88], [3.9, 9.01, 37.88], [5.27, 4.91, 35.67], [2.6, 4.86, 35.58], [3.93, 7.5, 35.62], [1.28, 7.5, 35.61], [2.6, 8.63, 33.35], [5.26, 8.62, 33.35], [1.27, 6.01, 33.35], [3.94, 6.01, 33.35], [5.27, 7.14, 31.07], [2.6, 7.13, 31.07], [3.93, 4.53, 31.08], [1.28, 4.52, 31.08], [2.62, 5.62, 28.72], [5.28, 5.61, 28.81], [1.26, 8.28, 28.85], [3.95, 8.29, 28.85], [5.25, 9.44, 26.51], [2.59, 9.27, 26.65], [3.95, 6.82, 26.64], [1.29, 6.79, 26.66]], "relaxed_positions_A": [[1.26, 1.24, 7.04], [4.07, 1.23, 7.03], [0.01, 9.51, 7.1], [5.33, 4.18, 6.88], [0.0, 0.57, 7.59], [2.67, 2.31, 8.1], [0.0, 7.88, 8.26], [0.0, 4.44, 8.32], [5.33, 0.65, 9.12], [5.32, 5.96, 8.75], [4.04, 3.84, 9.05], [1.3, 3.84, 9.05], [3.93, 8.65, 9.66], [1.4, 8.66, 9.66], [2.66, 6.53, 9.71], [2.66, 1.14, 9.82], [2.67, 7.94, 10.24], [0.0, 9.95, 10.8], [2.67, 4.65, 10.62], [2.66, 1.43, 11.3], [2.66, 8.18, 11.73], [2.66, 2.89, 11.7], [1.4, 0.75, 11.92], [3.93, 0.75, 11.92], [1.28, 5.57, 12.16], [4.05, 5.57, 12.16], [5.33, 3.45, 12.31], [0.0, 8.59, 12.38], [0.0, 4.89, 12.78], [2.66, 6.86, 13.32], [0.0, 1.64, 13.32], [0.0, 8.83, 13.87], [0.0, 5.13, 14.27], [0.0, 10.27, 14.34], [4.06, 8.14, 14.46], [1.27, 8.14, 14.46], [3.94, 2.56, 14.76], [1.39, 2.56, 14.76], [2.66, 0.43, 14.88], [2.66, 5.57, 14.96], [2.66, 1.87, 15.36], [0.0, 3.84, 15.9], [2.66, 9.06, 15.9], [2.66, 5.81, 16.45], [2.66, 2.11, 16.85], [2.66, 7.25, 16.92], [1.39, 5.12, 17.04], [3.94, 5.12, 17.04], [1.27, 9.98, 17.34], [4.06, 9.98, 17.34], [0.0, 7.86, 17.46], [0.0, 2.55, 17.54], [0.0, 9.29, 17.93], [2.66, 0.82, 18.48], [0.0, 6.04, 18.48], [0.0, 2.79, 19.03], [0.01, 9.54, 19.42], [5.33, 4.22, 19.5], [4.06, 2.08, 19.62], [1.26, 2.07, 19.62], [3.9, 6.93, 19.99], [1.35, 6.91, 20.02], [2.65, 4.79, 20.02], [2.7, 9.97, 20.08], [2.63, 6.2, 20.59], [5.22, 8.29, 21.07], [2.67, 2.98, 21.03], [2.53, 10.13, 21.58], [2.67, 6.3, 22.1], [2.71, 1.13, 22.11], [1.23, 9.54, 22.08], [3.74, 9.39, 22.28], [1.28, 3.76, 22.46], [4.08, 3.74, 22.46], [0.07, 1.69, 23.19], [0.02, 7.02, 22.72], [0.02, 3.2, 23.14], [2.69, 5.04, 23.83], [4.01, 0.31, 24.01], [0.02, 7.35, 24.16], [0.01, 3.85, 24.55], [0.07, 8.84, 24.58], [4.08, 6.72, 24.82], [1.25, 6.67, 24.85], [2.62, 1.12, 37.85], [5.29, 1.38, 37.97], [1.32, 3.8, 37.93], [3.92, 3.8, 37.93], [5.28, 10.15, 35.72], [2.62, 10.1, 35.62], [3.94, 2.3, 35.66], [1.3, 2.3, 35.66], [2.62, 3.42, 33.39], [5.28, 3.41, 33.39], [1.28, 0.81, 33.4], [3.96, 0.8, 33.4], [5.28, 1.93, 31.12], [2.61, 1.93, 31.12], [3.95, 9.76, 31.12], [1.29, 9.76, 31.12], [2.63, 0.45, 28.87], [5.29, 0.45, 28.89], [1.29, 3.04, 28.85], [3.96, 3.06, 28.86], [5.3, 4.09, 26.43], [2.63, 3.92, 26.42], [3.96, 1.51, 26.63], [1.27, 1.51, 26.67], [2.62, 6.34, 37.85], [5.29, 6.6, 37.97], [1.32, 9.02, 37.93], [3.92, 9.02, 37.93], [5.28, 4.92, 35.72], [2.62, 4.88, 35.62], [3.94, 7.52, 35.66], [1.3, 7.52, 35.66], [2.62, 8.64, 33.39], [5.28, 8.64, 33.39], [1.28, 6.03, 33.4], [3.96, 6.03, 33.4], [5.28, 7.15, 31.12], [2.61, 7.15, 31.12], [3.95, 4.54, 31.12], [1.29, 4.54, 31.12], [2.63, 5.63, 28.75], [5.29, 5.59, 28.83], [1.28, 8.31, 28.88], [3.96, 8.3, 28.88], [5.27, 9.47, 26.51], [2.61, 9.33, 26.66], [3.96, 6.81, 26.66], [1.31, 6.8, 26.69]], "largest_force_eV_per_A": 0.067}, "notes_on_the_results": {"warnings": ["The joined cell has rearranged, moving an atom of In in InPO₄ by 1.4 Å, and another search could end elsewhere."]}, "run_times": ["structure search with the learned potential PET-MAD and D3 (132 atoms): 370 s on 16 vCPUs (AMD EPYC).", "r²SCAN+rVV10 potentials and edges of a bulk crystal in our DFT code (12 atoms): 8 s on 16 vCPUs (AMD EPYC).", "HSE06 band edges of a bulk crystal in our DFT code (12 atoms): 18 s on 16 vCPUs (AMD EPYC).", "r²SCAN+rVV10 relaxation of a slab in our DFT code, 3 runs (48 to 132 atoms): 40 to 443 s each on 16 vCPUs (Intel Xeon).", "r²SCAN+rVV10 single point of a slab in our DFT code, 3 runs (48 to 132 atoms): 48 to 249 s each on 16 vCPUs (Intel Xeon)."]}